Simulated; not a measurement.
{"formula": "Ti(AsO4)F", "space_group": "C2/c", "property": "elastic stiffness", "method": {"name": "r²SCAN, from the stresses under strains of about 1% with the atoms relaxed, at 0 K", "program": "dft", "known_error": "In our tests of r²SCAN on semiconductors and insulators without moments, the bulk modulus was typically 6% from the measured one (167 crystals), and the shear modulus 4%, mostly too high (57)."}, "notes": ["The constants are the independent ones, in Voigt's notation, with x along a and y in the plane of a and b.", "The first three moduli are a polycrystal's, as Hill's means of Reuss's and Voigt's bounds, and they give the sound speeds and the Debye temperature. The hydrostatic bulk modulus is a single crystal's, in the limit of zero pressure. The minimum conductivity is Cahill's estimate of what vibrations alone would carry in the same solid fully disordered, at high temperature, and isn't the crystal's.", "An elastically stable crystal can still have unstable vibrations.", "The remaining notes are on the crystal's structure and ground state.", "In a wide-gap oxide of Ti, V, Nb, Ta, Mo or W, the gap in r²SCAN is typically 0 to 15% below the measured edge of absorption, by our tests."], "caution": "Some of these results are doubtful; see the notes after them.", "structure": {"cell": {"a": 7.58, "b": 7.289, "c": 7.474, "beta": 119.65}, "sites": [["Ti", "4c", 0.25, 0.25, 0], ["As", "4e", 0, 0.1342, 0.25], ["O", "8f", 0.1156, 0.2702, 0.1589], ["O", "8f", 0.1716, -0.0007, 0.9412], ["F", "4e", 0, 0.6797, 0.25]], "relaxed_in": "r²SCAN", "starting_structure": "a guess, made by putting other elements into another crystal's structure, and relaxing or resizing it with learned potentials"}, "values": {"bulk_modulus_GPa": 65.2, "shear_modulus_GPa": 48.9, "young_modulus_GPa": 117, "poisson_ratio": 0.2, "elastically_stable": true, "elastic_constants_GPa": {"C11": 234, "C12": 44.1, "C13": 75.1, "C22": 56.0, "C23": 21.0, "C33": 162, "C44": 35.8, "C55": 88.2, "C66": 55.1, "C15": -50.3, "C25": -1.9, "C35": 19.0, "C46": -5.2}, "density_g_per_cm3": 3.81, "hydrostatic_bulk_modulus_GPa": 48.9, "bulk_modulus_bounds_GPa": [48.9, 81.4], "shear_modulus_bounds_GPa": [41.2, 56.6], "universal_anisotropy_index": 2.5, "bulk_over_shear_modulus": 1.33, "young_moduli_along_x_y_z_GPa": [140, 46.9, 122], "linear_compressibilities_along_x_y_z_per_TPa": [-0.39, 16.5, 4.3], "longitudinal_sound_speed_km_per_s": 5.85, "transverse_sound_speed_km_per_s": 3.58, "mean_sound_speed_km_per_s": 3.96, "debye_temperature_K": 503, "minimum_lattice_thermal_conductivity_W_per_m_K": 1.3}, "ground_state": {"method": "r²SCAN", "program": "dft", "energy_above_hull_meV_per_atom": 0, "magnetic_order": "none"}, "notes_on_the_results": {"notes": ["The crystal is so anisotropic that its polycrystal's moduli are only a rough guide."]}, "run_times": {"this_property": ["r²SCAN relaxation in a fixed cell for the elastic constants, 9 runs (14 atoms, 128 k-points): from 9 s to 23 s (both of those: 6 steps) on 16 vCPUs (AMD EPYC), summing to 2.3 min."]}}